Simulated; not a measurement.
{"material": "amorphous Si₅₁Y₄₂Sc₇ oxynitride with 27% N", "family": "silicate, aluminate and oxynitride glasses", "design": {"Al": 0, "Mg": 0, "Sr": 0, "La": 0, "Y": 42, "Sc": 7, "Ta": 0, "Ti": 0, "nitrogen": 27}, "nominal_atomic_percent": {"Si": 20.03, "Y": 16.5, "Sc": 2.75, "O": 44.33, "N": 16.4}, "method": "One small cell of this glass, which a learned potential quenched from the melt. r²SCAN in the DFT code relaxed the atoms without spin, in a cell whose volume the potential had set, and HSE06 was run on the result. A gap lies between a cell's highest filled and lowest empty levels at Γ, so tail and defect states count. The formation energy is from the elements' crystals and O₂ and N₂ molecules, with no correction. The quench is many orders of magnitude faster than any real melt's, and the glass has no hydrogen or pores, so a deposited film may be denser or lighter. This composition may crystallise, unmix or lose nitrogen when it is really melted.", "check_against_measurements": "None of these values has been checked against measurements.", "atoms_in_the_cell": {"N": 13, "O": 35, "Sc": 2, "Si": 16, "Y": 13}, "shows_crystalline_order": false, "formation_energy_ev_per_atom": -2.8, "r2scan_gap_ev": 3.696, "hse06_gap_ev": 4.614, "relaxation": {"converged": true, "steps": 9, "energy_change_ev": -0.121, "largest_force_left_ev_per_angstrom": 0.046}, "structure_from_the_learned_potential": {"cubic_cell_side_angstrom": 10.109, "positions_angstrom": {"N": [[2.297, 0.346, 7.704], [2.735, 1.38, 5.049], [6.513, 2.409, 6.528], [8.312, 3.83, 9.132], [7.977, 0.193, 5.796], [9.905, 8.493, 2.712], [0.915, 6.276, 4.135], [6.036, 5.291, 5.454], [7.615, 10.065, 2.514], [5.19, 0.16, 5.185], [8.892, 6.53, 9.881], [1.431, 7.383, 9.342], [3.922, 7.956, 9.329]], "O": [[9.601, 2.42, 7.139], [0.977, 5.01, 0.581], [7.182, 2.248, 1.094], [5.625, 0.095, 0.706], [2.314, 9.68, 0.593], [6.022, 0.061, 7.81], [0.418, 4.969, 8.176], [1.653, 2.956, 2.155], [9.183, 4.878, 2.754], [6.472, 6.109, 8.902], [4.208, 0.995, 2.86], [7.474, 3.213, 4.167], [4.567, 7.58, 4.639], [0.338, 3.796, 4.936], [3.991, 4.307, 1.029], [5.119, 5.614, 2.887], [7.194, 7.323, 3.981], [2.383, 3.128, 7.165], [3.368, 5.153, 4.661], [2.654, 7.363, 6.758], [3.163, 5.444, 8.348], [10.032, 0.778, 1.374], [9.961, 8.364, 5.474], [7.545, 7.646, 6.555], [8.006, 0.271, 9.783], [6.529, 7.756, 1.166], [4.549, 2.319, 9.197], [4.97, 2.953, 4.398], [3.018, 7.127, 1.622], [2.053, 8.858, 4.121], [6.969, 4.987, 1.027], [9.901, 1.011, 3.811], [9.183, 9.024, 7.912], [8.684, 5.61, 5.37], [0.581, 2.558, 9.431]], "Sc": [[3.325, 8.955, 5.631], [8.906, 2.102, 5.24]], "Si": [[7.679, 5.307, 9.666], [4.759, 5.964, 4.439], [2.574, 8.069, 0.386], [0.372, 6.039, 9.568], [9.752, 3.446, 8.358], [6.303, 3.53, 5.277], [8.72, 8.906, 6.349], [4.316, 1.414, 4.437], [2.39, 1.613, 6.653], [6.419, 0.657, 6.279], [9.283, 10.075, 2.666], [0.658, 7.974, 4.077], [7.136, 0.595, 1.045], [9.783, 5.111, 4.257], [7.321, 6.482, 5.373], [2.878, 7.043, 8.329]], "Y": [[2.776, 3.571, 9.45], [2.382, 5.059, 2.532], [5.023, 6.276, 0.604], [0.361, 0.175, 9.234], [5.741, 8.958, 3.048], [1.895, 5.115, 6.209], [9.732, 3.129, 1.378], [4.112, 0.163, 9.185], [6.684, 2.2, 8.792], [7.273, 8.284, 8.965], [8.326, 6.903, 2.088], [5.732, 3.492, 2.205], [1.918, 0.857, 2.768]]}}, "structure_relaxed_by_dft": {"cubic_cell_side_angstrom": 10.109, "positions_angstrom": {"N": [[2.254, 0.381, 7.714], [2.74, 1.311, 5.062], [6.576, 2.376, 6.501], [8.269, 3.849, 9.081], [7.985, 0.145, 5.801], [9.888, 8.497, 2.73], [0.904, 6.26, 4.114], [6.046, 5.27, 5.443], [7.613, 10.1, 2.521], [5.19, 0.166, 5.185], [8.887, 6.525, 9.897], [1.437, 7.377, 9.329], [3.922, 7.966, 9.312]], "O": [[9.623, 2.422, 7.134], [1.011, 5.036, 0.596], [7.23, 2.27, 1.075], [5.721, 0.161, 0.535], [2.294, 9.675, 0.604], [6.031, 0.059, 7.811], [0.425, 4.96, 8.195], [1.66, 2.958, 2.162], [9.167, 4.864, 2.749], [6.458, 6.151, 8.909], [4.199, 0.985, 2.852], [7.477, 3.219, 4.158], [4.583, 7.566, 4.683], [0.348, 3.788, 4.922], [4.003, 4.294, 1.019], [5.052, 5.627, 2.901], [7.221, 7.304, 3.992], [2.379, 3.149, 7.13], [3.369, 5.134, 4.705], [2.632, 7.384, 6.747], [3.17, 5.461, 8.335], [10.046, 0.792, 1.413], [9.974, 8.336, 5.489], [7.549, 7.613, 6.557], [8.104, 0.273, 9.801], [6.499, 7.785, 1.215], [4.523, 2.333, 9.154], [4.98, 2.94, 4.384], [3.004, 7.136, 1.6], [2.046, 8.844, 4.119], [6.943, 5.004, 1.004], [9.902, 0.996, 3.854], [9.165, 8.991, 7.928], [8.694, 5.578, 5.376], [0.554, 2.572, 9.44]], "Sc": [[3.288, 8.972, 5.623], [8.872, 2.067, 5.277]], "Si": [[7.667, 5.327, 9.644], [4.75, 5.95, 4.472], [2.573, 8.074, 0.364], [0.37, 6.044, 9.573], [9.732, 3.453, 8.355], [6.312, 3.511, 5.275], [8.729, 8.861, 6.359], [4.312, 1.406, 4.428], [2.346, 1.631, 6.644], [6.432, 0.627, 6.27], [9.28, 10.082, 2.697], [0.654, 7.95, 4.08], [7.193, 0.621, 1.034], [9.781, 5.088, 4.243], [7.336, 6.452, 5.379], [2.875, 7.057, 8.311]], "Y": [[2.758, 3.608, 9.432], [2.432, 5.078, 2.537], [5.017, 6.296, 0.599], [0.338, 0.162, 9.244], [5.809, 8.929, 3.169], [1.855, 5.128, 6.19], [9.738, 3.135, 1.381], [4.078, 0.19, 9.182], [6.652, 2.18, 8.79], [7.219, 8.336, 8.974], [8.331, 6.906, 2.073], [5.781, 3.513, 2.197], [1.9, 0.866, 2.802]]}}, "run_times": ["a learned potential's quench at 7 K/ps in LAMMPS, 4 melts to a run, 4 runs (400 to 402 atoms): 4,094 to 4,997 s each on 4 vCPUs (AMD EPYC).", "a learned potential's quench of 6 small cells in LAMMPS (79 atoms): 259 s on 4 vCPUs (AMD EPYC).", "r²SCAN relaxation, 6 runs (79 atoms): 24 to 37 s each on 16 vCPUs (AMD EPYC, Intel Xeon).", "r²SCAN single point, 6 runs (79 atoms): 6 to 15 s each on 16 vCPUs (AMD EPYC, Intel Xeon).", "HSE06 single point, 6 runs (79 atoms): 13 to 27 s each on 16 vCPUs (AMD EPYC, Intel Xeon)."]}